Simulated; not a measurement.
{"series": "Thermal ALD from Mo(CH2CHCH2)Cp(CO)2 and CH3OH", "what_changes": "the film or its face", "about": "These values are gathered from the members' own records, and the series may have further members that aren't given here. A pair of members is compared in the methods that have both. The methods disagree on it if two put it in opposite orders, each by more than any stated margin, and it's otherwise too close to tell if one is within that margin. Signs are counted likewise. A percentage is null where the mean size is within the margin. Agreement between methods doesn't show that they're right.", "quantities": [{"quantity": "the lowest temperature at which one dose of the precursor by itself leaves a C atom a nm² in broken ligands, in K", "methods_and_checks": ["Our own mean-field simulations of thermal ALD on one face of the film, every 25 °C from 50 to 650 °C, with rate constants from plane-wave DFT: rev-vdW-DF2's structures and vibrations, and each functional's single points. Doses are 10 Pa of the precursor for 2 s and 100 Pa of each co-reactant for 10 s. optB88-vdW is close kin to rev-vdW-DF2, and RPBE has no dispersion, which can give a molecule a false barrier to landing. The model has only the film's own surface and buries free carbon only where a quantity says so, so it can miss the decomposition that ends a real window. It assumes that by-products never return, so that an uphill cycle can run, that a dose of Si or B limits itself, and that just one layer of a compound film can react in a cycle, and mixes freely. It also assumes that H and a co-reactant's own species don't crowd the precursor's, though in DFT's layers they do. Many windows rest on that, so a note gives rev-vdW-DF2's value with shared crowding where it differs. Each cycle has its own list of steps, whose choice can change a carbon-bearing precursor's growth hundreds of times, and decide whether there is any. A full layer can jam, since a step's products need their whole size in it, which can give a false lack of growth. Growth can be very sensitive to those sizes: making one residue 7% smaller cut one cycle's a hundredfold, and giving fragments that differ only in H their own sizes, in place of one, moved some onsets by over 200 K, in several functionals alike. Growth counts as the film's where it's near its composition, the precursor doesn't go on depositing with its residues, and no one foreign solid stays favoured, with over one atom a nm² of its foreign elements on the face, through all the doses (in unlimited growth, the precursor's) of the last cycle, or of most of the last ones where they swing. One usually is after some dose, so a real film may be impure. Growth doesn't count as self-limited where a longer dose of the precursor, or of a co-reactant with Al or Zn, was found to raise the deposit steeply, to several layers. All four functionals put every checked deposition from a halide, a carbonyl or RuO4 too far uphill, by about half of its enthalpy's mean size, so a lack of growth, or etching, may be false even where they agree. This model missed our pass mark against published processes (70% of each outcome right, and temperatures within 50 K, better than guessing their median and 75% in order). So did an earlier version, whose cases guided its changes. It ran at its own doses, on flat faces, and is fitted to no case, but wasn't built blind to any. Growth counted, self-limited or not, at any temperature that the paper tried, unless one foreign solid stayed favoured. The figures are rev-vdW-DF2's. Its new cases are too few for a pass. Of 6 processes that grew the metal, it grew it in 3, but all of those are just old cases with one more dose. In 6 that grew an oxide or a nitride, it grew no metal, but nothing else either. For 7 precursors, its temperatures of decomposition were a mean 219 K from the published ones (42% of the absolute temperature; +162 K with its sign), or 120 K (23%; +40 K) if their carbon can become graphite, against 85 K for guessing their median. Many of the published ones are only upper bounds, and one is disputed. On the old cases, which are no test of the changes, it grew the metal in 19 of the 24 that did (RPBE in 4, and rev-vdW-DF2 in 2 if every adsorbate crowds every other), and wrongly in 3 of the 11 that didn't. It was off by 78 K (16%; +58 K) in 18 lowest reported temperatures of growth, against 47 K for guessing, and by 267 K (50%; +255 K) in 8 of decomposition, or 126 K (24%; +37 K) with graphite, against 86 K. Temperatures outside 50 to 650 °C count as those ends, and without graphite 9 of the 15 precursors didn't decompose below 650 °C. Most of the processes that grew the metal burn the ligands of Ru, Rh or Ir, and none confirms the model's growth from a chloride, or of a silicide or an aluminide. The model also missed our pass mark on published processes for Co, Cu, Ni, Pt, W and four nitrides, with no silicide or aluminide among them. They were listed beforehand, but the model was then changed after runs on closely related cycles, and a few weren't calculated. In rev-vdW-DF2 it grew the metal in 13 of 15 that did (7 if every adsorbate crowds every other, and 4 in RPBE), though two of those were only a Cu precursor's own decomposition. The count stayed at 13 until more of nitrogen's steps were added, which made it 14, but that came after these results had been seen, so the gain is no test. It grew the metal in just 2 of 12 more that had been set aside as poorer tests. It grew a conducting nitride in 2 of 10 that did, and only from 450 °C. Of 28 that gave an oxide, another nitride or nothing, it wrongly grew the conductor in 11 (4 with that crowding), and nothing in 14. With O₂ or O₃ as the only co-reactant, all 12 processes of Co, Cu, Ni and W really gave oxides, but it gave the metal in 7. It was off by a mean 122 K (23% of the absolute temperature; +89 K with its sign) in 11 lowest reported temperatures of growth, most of all on the nitrides, against 79 K for guessing their median. In 11 temperatures of decomposition, many only bounds and none on Cu or Ni, it was off by 264 K (51%; +264 K), or 135 K (26%; +84 K) with graphite, against 66 K. Those figures count as 650 °C the 2 that didn't grow below that, and the 7 that didn't decompose (1 with graphite)."], "members": [{"member": "Mo(110)", "note": "Perhaps lower in rev-vdW-DF2, r²SCAN+rVV10, optB88-vdW and RPBE. As the precursor lands, a ligand already lets go of much of its hold on the metal, so its binding includes that, and its first barriers aren't those of the whole molecule. Whether a search finds such a form is partly chance, and can make similar precursors' binding differ by over 2 eV. The precursor's carbon has no sink in the model's main runs, so any that stays shuts the face, and limits the growth by assumption. A lack of deposition by the precursor alone, or a window's upper end, is therefore no sign that it's stable. In the other limit, if its carbon can also become graphite with no barrier, which may be too easy, the precursor alone first goes on depositing at 525 °C in rev-vdW-DF2. Only bare C atoms and chains become graphite, so any other fragments can jam the face, and delay that by over 100 K.", "rev-vdW-DF2": 323.0, "r²SCAN+rVV10": 323.0, "optB88-vdW": 323.0, "RPBE": 323.0}, {"member": "Mo(111)", "note": "Perhaps lower in rev-vdW-DF2, r²SCAN+rVV10, optB88-vdW and RPBE. As the precursor lands, a ligand already lets go of much of its hold on the metal, so its binding includes that, and its first barriers aren't those of the whole molecule. Whether a search finds such a form is partly chance, and can make similar precursors' binding differ by over 2 eV. The precursor's carbon has no sink in the model's main runs, so any that stays shuts the face, and limits the growth by assumption. A lack of deposition by the precursor alone, or a window's upper end, is therefore no sign that it's stable. In the other limit, if its carbon can also become graphite with no barrier, which may be too easy, the precursor alone first goes on depositing at 150 °C in rev-vdW-DF2. Only bare C atoms and chains become graphite, so any other fragments can jam the face, and delay that by over 100 K.", "rev-vdW-DF2": 323.0, "r²SCAN+rVV10": 323.0, "optB88-vdW": 323.0, "RPBE": 323.0}, {"member": "Mo(321)", "note": "Perhaps lower in rev-vdW-DF2, r²SCAN+rVV10, optB88-vdW and RPBE. In the model all sites are alike, and each fragment and top has the best place that was found, so on this face every site can act as the step's edge, and the terraces have no paths of their own. As the precursor lands, a ligand already lets go of much of its hold on the metal, so its binding includes that, and its first barriers aren't those of the whole molecule. Whether a search finds such a form is partly chance, and can make similar precursors' binding differ by over 2 eV. The precursor's carbon has no sink in the model's main runs, so any that stays shuts the face, and limits the growth by assumption. A lack of deposition by the precursor alone, or a window's upper end, is therefore no sign that it's stable. In the other limit, if its carbon can also become graphite with no barrier, which may be too easy, the precursor alone first goes on depositing at 150 °C in rev-vdW-DF2. Only bare C atoms and chains become graphite, so any other fragments can jam the face, and delay that by over 100 K. Near or below the simulated amounts of C*, DFT's layers rebuild the face or react, so their saturation is unsure, and a real face may go on reacting.", "rev-vdW-DF2": 323.0, "r²SCAN+rVV10": 323.0, "optB88-vdW": 323.0, "RPBE": 323.0}], "agreement": {"margin": 25.0, "all methods but RPBE": {"on_each_member's_sign": {"agree": 3, "disagree": 0}, "on_each_pair's_order": {"agree": 0, "disagree": 0, "too_close_to_tell": 3}}, "all methods": {"on_each_member's_sign": {"agree": 3, "disagree": 0}, "on_each_pair's_order": {"agree": 0, "disagree": 0, "too_close_to_tell": 3}}, "r²SCAN+rVV10 against rev-vdW-DF2": {"on_each_member's_sign": {"agree": 3, "disagree": 0}, "on_each_pair's_order": {"agree": 0, "disagree": 0, "too_close_to_tell": 3}, "mean_difference": 0.0, "mean_absolute_difference_as_percent_of_the_mean_size": 0.0, "mean_absolute_difference_in_changes_between_members_as_percent_of_their_mean_size": null}, "optB88-vdW against rev-vdW-DF2": {"on_each_member's_sign": {"agree": 3, "disagree": 0}, "on_each_pair's_order": {"agree": 0, "disagree": 0, "too_close_to_tell": 3}, "mean_difference": 0.0, "mean_absolute_difference_as_percent_of_the_mean_size": 0.0, "mean_absolute_difference_in_changes_between_members_as_percent_of_their_mean_size": null}, "RPBE against rev-vdW-DF2": {"on_each_member's_sign": {"agree": 3, "disagree": 0}, "on_each_pair's_order": {"agree": 0, "disagree": 0, "too_close_to_tell": 3}, "mean_difference": 0.0, "mean_absolute_difference_as_percent_of_the_mean_size": 0.0, "mean_absolute_difference_in_changes_between_members_as_percent_of_their_mean_size": null}}}, {"quantity": "the lowest temperature at which the precursor by itself goes on depositing if its carbon can also become graphite with no barrier, in K", "methods_and_checks": ["Our own mean-field simulations of thermal ALD on one face of the film, every 25 °C from 50 to 650 °C, with rate constants from plane-wave DFT: rev-vdW-DF2's structures and vibrations, and each functional's single points. Doses are 10 Pa of the precursor for 2 s and 100 Pa of each co-reactant for 10 s. optB88-vdW is close kin to rev-vdW-DF2, and RPBE has no dispersion, which can give a molecule a false barrier to landing. The model has only the film's own surface and buries free carbon only where a quantity says so, so it can miss the decomposition that ends a real window. It assumes that by-products never return, so that an uphill cycle can run, that a dose of Si or B limits itself, and that just one layer of a compound film can react in a cycle, and mixes freely. It also assumes that H and a co-reactant's own species don't crowd the precursor's, though in DFT's layers they do. Many windows rest on that, so a note gives rev-vdW-DF2's value with shared crowding where it differs. Each cycle has its own list of steps, whose choice can change a carbon-bearing precursor's growth hundreds of times, and decide whether there is any. A full layer can jam, since a step's products need their whole size in it, which can give a false lack of growth. Growth can be very sensitive to those sizes: making one residue 7% smaller cut one cycle's a hundredfold, and giving fragments that differ only in H their own sizes, in place of one, moved some onsets by over 200 K, in several functionals alike. Growth counts as the film's where it's near its composition, the precursor doesn't go on depositing with its residues, and no one foreign solid stays favoured, with over one atom a nm² of its foreign elements on the face, through all the doses (in unlimited growth, the precursor's) of the last cycle, or of most of the last ones where they swing. One usually is after some dose, so a real film may be impure. Growth doesn't count as self-limited where a longer dose of the precursor, or of a co-reactant with Al or Zn, was found to raise the deposit steeply, to several layers. All four functionals put every checked deposition from a halide, a carbonyl or RuO4 too far uphill, by about half of its enthalpy's mean size, so a lack of growth, or etching, may be false even where they agree. This model missed our pass mark against published processes (70% of each outcome right, and temperatures within 50 K, better than guessing their median and 75% in order). So did an earlier version, whose cases guided its changes. It ran at its own doses, on flat faces, and is fitted to no case, but wasn't built blind to any. Growth counted, self-limited or not, at any temperature that the paper tried, unless one foreign solid stayed favoured. The figures are rev-vdW-DF2's. Its new cases are too few for a pass. Of 6 processes that grew the metal, it grew it in 3, but all of those are just old cases with one more dose. In 6 that grew an oxide or a nitride, it grew no metal, but nothing else either. For 7 precursors, its temperatures of decomposition were a mean 219 K from the published ones (42% of the absolute temperature; +162 K with its sign), or 120 K (23%; +40 K) if their carbon can become graphite, against 85 K for guessing their median. Many of the published ones are only upper bounds, and one is disputed. On the old cases, which are no test of the changes, it grew the metal in 19 of the 24 that did (RPBE in 4, and rev-vdW-DF2 in 2 if every adsorbate crowds every other), and wrongly in 3 of the 11 that didn't. It was off by 78 K (16%; +58 K) in 18 lowest reported temperatures of growth, against 47 K for guessing, and by 267 K (50%; +255 K) in 8 of decomposition, or 126 K (24%; +37 K) with graphite, against 86 K. Temperatures outside 50 to 650 °C count as those ends, and without graphite 9 of the 15 precursors didn't decompose below 650 °C. Most of the processes that grew the metal burn the ligands of Ru, Rh or Ir, and none confirms the model's growth from a chloride, or of a silicide or an aluminide. The model also missed our pass mark on published processes for Co, Cu, Ni, Pt, W and four nitrides, with no silicide or aluminide among them. They were listed beforehand, but the model was then changed after runs on closely related cycles, and a few weren't calculated. In rev-vdW-DF2 it grew the metal in 13 of 15 that did (7 if every adsorbate crowds every other, and 4 in RPBE), though two of those were only a Cu precursor's own decomposition. The count stayed at 13 until more of nitrogen's steps were added, which made it 14, but that came after these results had been seen, so the gain is no test. It grew the metal in just 2 of 12 more that had been set aside as poorer tests. It grew a conducting nitride in 2 of 10 that did, and only from 450 °C. Of 28 that gave an oxide, another nitride or nothing, it wrongly grew the conductor in 11 (4 with that crowding), and nothing in 14. With O₂ or O₃ as the only co-reactant, all 12 processes of Co, Cu, Ni and W really gave oxides, but it gave the metal in 7. It was off by a mean 122 K (23% of the absolute temperature; +89 K with its sign) in 11 lowest reported temperatures of growth, most of all on the nitrides, against 79 K for guessing their median. In 11 temperatures of decomposition, many only bounds and none on Cu or Ni, it was off by 264 K (51%; +264 K), or 135 K (26%; +84 K) with graphite, against 66 K. Those figures count as 650 °C the 2 that didn't grow below that, and the 7 that didn't decompose (1 with graphite)."], "members": [{"member": "Mo(110)", "note": "With shared crowding, 748 K. As the precursor lands, a ligand already lets go of much of its hold on the metal, so its binding includes that, and its first barriers aren't those of the whole molecule. Whether a search finds such a form is partly chance, and can make similar precursors' binding differ by over 2 eV. The precursor's carbon has no sink in the model's main runs, so any that stays shuts the face, and limits the growth by assumption. A lack of deposition by the precursor alone, or a window's upper end, is therefore no sign that it's stable. In the other limit, if its carbon can also become graphite with no barrier, which may be too easy, the precursor alone first goes on depositing at 525 °C in rev-vdW-DF2. Only bare C atoms and chains become graphite, so any other fragments can jam the face, and delay that by over 100 K.", "rev-vdW-DF2": 798.0, "r²SCAN+rVV10": 873.0, "optB88-vdW": 823.0, "RPBE": 598.0}, {"member": "Mo(111)", "note": "No temperature can be given in RPBE. With shared crowding, 448 K. As the precursor lands, a ligand already lets go of much of its hold on the metal, so its binding includes that, and its first barriers aren't those of the whole molecule. Whether a search finds such a form is partly chance, and can make similar precursors' binding differ by over 2 eV. The precursor's carbon has no sink in the model's main runs, so any that stays shuts the face, and limits the growth by assumption. A lack of deposition by the precursor alone, or a window's upper end, is therefore no sign that it's stable. In the other limit, if its carbon can also become graphite with no barrier, which may be too easy, the precursor alone first goes on depositing at 150 °C in rev-vdW-DF2. Only bare C atoms and chains become graphite, so any other fragments can jam the face, and delay that by over 100 K.", "rev-vdW-DF2": 423.0, "r²SCAN+rVV10": 423.0, "optB88-vdW": 423.0}, {"member": "Mo(321)", "note": "In the model all sites are alike, and each fragment and top has the best place that was found, so on this face every site can act as the step's edge, and the terraces have no paths of their own. As the precursor lands, a ligand already lets go of much of its hold on the metal, so its binding includes that, and its first barriers aren't those of the whole molecule. Whether a search finds such a form is partly chance, and can make similar precursors' binding differ by over 2 eV. The precursor's carbon has no sink in the model's main runs, so any that stays shuts the face, and limits the growth by assumption. A lack of deposition by the precursor alone, or a window's upper end, is therefore no sign that it's stable. In the other limit, if its carbon can also become graphite with no barrier, which may be too easy, the precursor alone first goes on depositing at 150 °C in rev-vdW-DF2. Only bare C atoms and chains become graphite, so any other fragments can jam the face, and delay that by over 100 K. Near or below the simulated amounts of C*, DFT's layers rebuild the face or react, so their saturation is unsure, and a real face may go on reacting.", "rev-vdW-DF2": 423.0, "r²SCAN+rVV10": 448.0, "optB88-vdW": 423.0, "RPBE": 523.0}], "agreement": {"margin": 25.0, "all methods but RPBE": {"on_each_member's_sign": {"agree": 3, "disagree": 0}, "on_each_pair's_order": {"agree": 2, "disagree": 0, "too_close_to_tell": 1}}, "all methods": {"on_each_member's_sign": {"agree": 3, "disagree": 0}, "on_each_pair's_order": {"agree": 2, "disagree": 0, "too_close_to_tell": 1}}, "r²SCAN+rVV10 against rev-vdW-DF2": {"on_each_member's_sign": {"agree": 3, "disagree": 0}, "on_each_pair's_order": {"agree": 2, "disagree": 0, "too_close_to_tell": 1}, "mean_difference": 33.3, "mean_absolute_difference_as_percent_of_the_mean_size": 6.1, "mean_absolute_difference_in_changes_between_members_as_percent_of_their_mean_size": 20.0}, "optB88-vdW against rev-vdW-DF2": {"on_each_member's_sign": {"agree": 3, "disagree": 0}, "on_each_pair's_order": {"agree": 2, "disagree": 0, "too_close_to_tell": 1}, "mean_difference": 8.33, "mean_absolute_difference_as_percent_of_the_mean_size": 1.5, "mean_absolute_difference_in_changes_between_members_as_percent_of_their_mean_size": 6.7}, "RPBE against rev-vdW-DF2": {"on_each_member's_sign": {"agree": 2, "disagree": 0}, "on_each_pair's_order": {"agree": 1, "disagree": 0}, "mean_difference": -50.0, "mean_absolute_difference_as_percent_of_the_mean_size": 24.6, "mean_absolute_difference_in_changes_between_members_as_percent_of_their_mean_size": 80.0}}}, {"quantity": "the width of the film's window of self-limited growth up to 400 °C, in K (25 for each temperature in it)", "methods_and_checks": ["Our own mean-field simulations of thermal ALD on one face of the film, every 25 °C from 50 to 650 °C, with rate constants from plane-wave DFT: rev-vdW-DF2's structures and vibrations, and each functional's single points. Doses are 10 Pa of the precursor for 2 s and 100 Pa of each co-reactant for 10 s. optB88-vdW is close kin to rev-vdW-DF2, and RPBE has no dispersion, which can give a molecule a false barrier to landing. The model has only the film's own surface and buries free carbon only where a quantity says so, so it can miss the decomposition that ends a real window. It assumes that by-products never return, so that an uphill cycle can run, that a dose of Si or B limits itself, and that just one layer of a compound film can react in a cycle, and mixes freely. It also assumes that H and a co-reactant's own species don't crowd the precursor's, though in DFT's layers they do. Many windows rest on that, so a note gives rev-vdW-DF2's value with shared crowding where it differs. Each cycle has its own list of steps, whose choice can change a carbon-bearing precursor's growth hundreds of times, and decide whether there is any. A full layer can jam, since a step's products need their whole size in it, which can give a false lack of growth. Growth can be very sensitive to those sizes: making one residue 7% smaller cut one cycle's a hundredfold, and giving fragments that differ only in H their own sizes, in place of one, moved some onsets by over 200 K, in several functionals alike. Growth counts as the film's where it's near its composition, the precursor doesn't go on depositing with its residues, and no one foreign solid stays favoured, with over one atom a nm² of its foreign elements on the face, through all the doses (in unlimited growth, the precursor's) of the last cycle, or of most of the last ones where they swing. One usually is after some dose, so a real film may be impure. Growth doesn't count as self-limited where a longer dose of the precursor, or of a co-reactant with Al or Zn, was found to raise the deposit steeply, to several layers. All four functionals put every checked deposition from a halide, a carbonyl or RuO4 too far uphill, by about half of its enthalpy's mean size, so a lack of growth, or etching, may be false even where they agree. This model missed our pass mark against published processes (70% of each outcome right, and temperatures within 50 K, better than guessing their median and 75% in order). So did an earlier version, whose cases guided its changes. It ran at its own doses, on flat faces, and is fitted to no case, but wasn't built blind to any. Growth counted, self-limited or not, at any temperature that the paper tried, unless one foreign solid stayed favoured. The figures are rev-vdW-DF2's. Its new cases are too few for a pass. Of 6 processes that grew the metal, it grew it in 3, but all of those are just old cases with one more dose. In 6 that grew an oxide or a nitride, it grew no metal, but nothing else either. For 7 precursors, its temperatures of decomposition were a mean 219 K from the published ones (42% of the absolute temperature; +162 K with its sign), or 120 K (23%; +40 K) if their carbon can become graphite, against 85 K for guessing their median. Many of the published ones are only upper bounds, and one is disputed. On the old cases, which are no test of the changes, it grew the metal in 19 of the 24 that did (RPBE in 4, and rev-vdW-DF2 in 2 if every adsorbate crowds every other), and wrongly in 3 of the 11 that didn't. It was off by 78 K (16%; +58 K) in 18 lowest reported temperatures of growth, against 47 K for guessing, and by 267 K (50%; +255 K) in 8 of decomposition, or 126 K (24%; +37 K) with graphite, against 86 K. Temperatures outside 50 to 650 °C count as those ends, and without graphite 9 of the 15 precursors didn't decompose below 650 °C. Most of the processes that grew the metal burn the ligands of Ru, Rh or Ir, and none confirms the model's growth from a chloride, or of a silicide or an aluminide. The model also missed our pass mark on published processes for Co, Cu, Ni, Pt, W and four nitrides, with no silicide or aluminide among them. They were listed beforehand, but the model was then changed after runs on closely related cycles, and a few weren't calculated. In rev-vdW-DF2 it grew the metal in 13 of 15 that did (7 if every adsorbate crowds every other, and 4 in RPBE), though two of those were only a Cu precursor's own decomposition. The count stayed at 13 until more of nitrogen's steps were added, which made it 14, but that came after these results had been seen, so the gain is no test. It grew the metal in just 2 of 12 more that had been set aside as poorer tests. It grew a conducting nitride in 2 of 10 that did, and only from 450 °C. Of 28 that gave an oxide, another nitride or nothing, it wrongly grew the conductor in 11 (4 with that crowding), and nothing in 14. With O₂ or O₃ as the only co-reactant, all 12 processes of Co, Cu, Ni and W really gave oxides, but it gave the metal in 7. It was off by a mean 122 K (23% of the absolute temperature; +89 K with its sign) in 11 lowest reported temperatures of growth, most of all on the nitrides, against 79 K for guessing their median. In 11 temperatures of decomposition, many only bounds and none on Cu or Ni, it was off by 264 K (51%; +264 K), or 135 K (26%; +84 K) with graphite, against 66 K. Those figures count as 650 °C the 2 that didn't grow below that, and the 7 that didn't decompose (1 with graphite)."], "members": [{"member": "Mo(110)", "note": "As the precursor lands, a ligand already lets go of much of its hold on the metal, so its binding includes that, and its first barriers aren't those of the whole molecule. Whether a search finds such a form is partly chance, and can make similar precursors' binding differ by over 2 eV. The precursor's carbon has no sink in the model's main runs, so any that stays shuts the face, and limits the growth by assumption. A lack of deposition by the precursor alone, or a window's upper end, is therefore no sign that it's stable. In the other limit, if its carbon can also become graphite with no barrier, which may be too easy, the precursor alone first goes on depositing at 525 °C in rev-vdW-DF2. Only bare C atoms and chains become graphite, so any other fragments can jam the face, and delay that by over 100 K.", "rev-vdW-DF2": 0.0, "r²SCAN+rVV10": 0.0, "optB88-vdW": 0.0, "RPBE": 0.0}, {"member": "Mo(111)", "note": "As the precursor lands, a ligand already lets go of much of its hold on the metal, so its binding includes that, and its first barriers aren't those of the whole molecule. Whether a search finds such a form is partly chance, and can make similar precursors' binding differ by over 2 eV. The precursor's carbon has no sink in the model's main runs, so any that stays shuts the face, and limits the growth by assumption. A lack of deposition by the precursor alone, or a window's upper end, is therefore no sign that it's stable. In the other limit, if its carbon can also become graphite with no barrier, which may be too easy, the precursor alone first goes on depositing at 150 °C in rev-vdW-DF2. Only bare C atoms and chains become graphite, so any other fragments can jam the face, and delay that by over 100 K.", "rev-vdW-DF2": 0.0, "r²SCAN+rVV10": 0.0, "optB88-vdW": 0.0, "RPBE": 0.0}, {"member": "Mo(321)", "note": "In the model all sites are alike, and each fragment and top has the best place that was found, so on this face every site can act as the step's edge, and the terraces have no paths of their own. As the precursor lands, a ligand already lets go of much of its hold on the metal, so its binding includes that, and its first barriers aren't those of the whole molecule. Whether a search finds such a form is partly chance, and can make similar precursors' binding differ by over 2 eV. The precursor's carbon has no sink in the model's main runs, so any that stays shuts the face, and limits the growth by assumption. A lack of deposition by the precursor alone, or a window's upper end, is therefore no sign that it's stable. In the other limit, if its carbon can also become graphite with no barrier, which may be too easy, the precursor alone first goes on depositing at 150 °C in rev-vdW-DF2. Only bare C atoms and chains become graphite, so any other fragments can jam the face, and delay that by over 100 K. Near or below the simulated amounts of C*, DFT's layers rebuild the face or react, so their saturation is unsure, and a real face may go on reacting.", "rev-vdW-DF2": 0.0, "r²SCAN+rVV10": 0.0, "optB88-vdW": 0.0, "RPBE": 0.0}], "agreement": {"margin": 25.0, "all methods but RPBE": {"on_each_member's_sign": {"agree": 0, "disagree": 0, "too_close_to_tell": 3}, "on_each_pair's_order": {"agree": 0, "disagree": 0, "too_close_to_tell": 3}}, "all methods": {"on_each_member's_sign": {"agree": 0, "disagree": 0, "too_close_to_tell": 3}, "on_each_pair's_order": {"agree": 0, "disagree": 0, "too_close_to_tell": 3}}, "r²SCAN+rVV10 against rev-vdW-DF2": {"on_each_member's_sign": {"agree": 0, "disagree": 0, "too_close_to_tell": 3}, "on_each_pair's_order": {"agree": 0, "disagree": 0, "too_close_to_tell": 3}, "mean_difference": 0.0, "mean_absolute_difference_as_percent_of_the_mean_size": null, "mean_absolute_difference_in_changes_between_members_as_percent_of_their_mean_size": null}, "optB88-vdW against rev-vdW-DF2": {"on_each_member's_sign": {"agree": 0, "disagree": 0, "too_close_to_tell": 3}, "on_each_pair's_order": {"agree": 0, "disagree": 0, "too_close_to_tell": 3}, "mean_difference": 0.0, "mean_absolute_difference_as_percent_of_the_mean_size": null, "mean_absolute_difference_in_changes_between_members_as_percent_of_their_mean_size": null}, "RPBE against rev-vdW-DF2": {"on_each_member's_sign": {"agree": 0, "disagree": 0, "too_close_to_tell": 3}, "on_each_pair's_order": {"agree": 0, "disagree": 0, "too_close_to_tell": 3}, "mean_difference": 0.0, "mean_absolute_difference_as_percent_of_the_mean_size": null, "mean_absolute_difference_in_changes_between_members_as_percent_of_their_mean_size": null}}}]}